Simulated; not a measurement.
{"material": "Pm-3m TlCl(110) on I-42d CuAlSe₂(110)", "family": "junctions of semiconductors and insulators", "design": {"substrate": "CuAlSe2", "film": "TlCl", "fit": 1}, "method": "One abrupt interface between two stoichiometric slabs in vacuum, at 0 K, with the film strained to the substrate. Indices are on the axes of each space group's standard setting. Each crystal was relaxed beforehand in r²SCAN+rVV10 in VASP. The learned potential PET-MAD ranked its faces and endings, and with D3 chose the arrangement, and but for magnetic metals and some other magnets set the film's thinning and inner displacements and each slab's far face, which DFT holds as they are. r²SCAN+rVV10 in our DFT code (PAW, 480 eV, dipole correction) relaxed up to 6 Å on each side of the interface, and the same atoms of each slab alone, for up to three pairs of endings. The values are those of the pair with the highest work of separation less the cost of its two cuts, which is the potential's less what the bare slabs gain in DFT. Band edges are those of the unstrained bulk crystals in HSE06, plus any spin–orbit shift, lined up by the atoms' potentials in each slab's middle, and followed to the interface along any field there. The spin–orbit shifts of TlCl are HSE06's own, on that build. They're how far the whole zone's edges move, against the mean potential, when the coupling is turned on. The spin–orbit shifts of CuAlSe₂ are from r²SCAN in VASP.", "check_against_measurements": {"summary": "The valence offsets were compared with published measurements on 103 pairs, whatever face was measured, and the conduction offsets on 40, many of them derived from measured gaps. They were 0.91 and 0.93 eV off (root mean square). Half of the valence offsets were within 0.38 eV, but 19 missed by over 1 eV, and the worst by 3.9 eV. Sorted afterwards, those with a face that is said to be made neutral by a partly filled plane, or with a warning of a field, did no better than predicting no change, and those with a gap of over 6 eV were about 1.2 eV off. The work and the dipole are unchecked. About a fifth of the library was added after this comparison: most of its magnets, ordered alloys and semimetals, every crystal of over 24 atoms, and those with Pr, Nd or a noble gas.", "properties": {"valence offset": {"bar": "missed, with a mean error in a change of 0.92 eV, against a bar of 0.35 and 1.76 for predicting no change", "least_change_taken_as_resolved": "0.95 eV"}, "conduction offset": {"bar": "missed, with a mean error in a change of 0.70 eV, against a bar of 0.35 and 1.42 for predicting no change", "least_change_taken_as_resolved": "0.95 eV"}}}, "known_limit": "Our DFT code often warns that a k-mesh, which is shifted off Γ, lacks the crystal's symmetry. For 107 bulk crystals with that warning, the HSE06 gaps were within 0.1 eV of VASP's. Its effect on the slabs is untested.", "warnings": ["Nothing tests how far the two crystals would react in time, or whether this interface could be grown. Other faces, endings or oxygen contents can give very different values."], "caution": "Some of these results are doubtful; see the notes after them.", "substrate": {"formula": "CuAlSe2", "space_group": "I-42d", "lattice_lengths_A": [5.575, 5.575, 11.013], "face": "(110)", "cells_in_the_ending": 1, "outer_planes_before_relaxing": "CuAlSe₂, CuAlSe₂ at 2.0 Å", "on_the_relaxed_bare_face": "each element's outermost atom lies at a depth of 0.0 Å for Se, 1.0 Å for Cu and 1.1 Å for Al", "hse06_gap_eV": 2.31, "r2scan_rvv10_gap_without_spin_orbit_coupling_eV": 1.52, "spin_orbit_coupling_included": true, "bare_ionisation_energy_eV": 6.0, "bare_electron_affinity_eV": 3.69}, "film": {"formula": "TlCl", "space_group": "Pm-3m", "lattice_lengths_A": [3.796, 3.796, 3.796], "face": "(110)", "cells_in_the_ending": 1, "outer_planes_before_relaxing": "TlCl, TlCl at 2.7 Å", "on_the_relaxed_bare_face": "each element's outermost atom lies at a depth of 0.0 Å for Tl and 0.0 Å for Cl", "note": "The lattice lengths are the unstrained crystal's, and the bare levels the strained film's.", "hse06_gap_eV": 2.22, "r2scan_rvv10_gap_without_spin_orbit_coupling_eV": 2.37, "spin_orbit_coupling_included": true, "bare_ionisation_energy_eV": 6.05, "bare_electron_affinity_eV": 3.83}, "fit": "2 cells of TlCl(110) on 1 of CuAlSe₂(110), with [1-1-1] along [1-11], in 43.4 Å² and 76 atoms; the film is strained by +3.9% and +2.6% in the plane and −2.8% along its normal", "values": {"valence_offset_eV": -1.51, "conduction_offset_eV": -1.6, "work_of_separation_J_per_m2": 0.55, "shortest_distance_across_A": 2.25, "interface_dipole_eV": -1.47, "alignment": "staggered (type II), with the lower conduction edge in TlCl and the higher valence edge in CuAlSe₂"}, "standard_errors": {}, "definitions": {"valence_offset_eV": "The film's valence edge less the substrate's.", "conduction_offset_eV": "The film's conduction edge less the substrate's.", "work_of_separation_J_per_m2": "The energy to part the interface into two relaxed slabs, with the film still strained.", "shortest_distance_across_A": "The shortest distance between an atom of the substrate and one of the film.", "interface_dipole_eV": "How far joining raises the film's levels against the substrate's, from where a common vacuum level puts them."}, "search": ["the learned potential PET-MAD, with D3's dispersion, relaxed 32 placings, and has a work of separation of 0.56 J/m² for this one", "CuAlSe₂ ends, before relaxing and in one cell of its face, in CuAlSe₂, CuAlSe₂ at 2.0 Å", "TlCl ends, before relaxing and in one cell of its face, in TlCl, TlCl at 2.7 Å"], "other_endings": [], "bonding": "shortest distance across 2.25 Å (Cl–Al, the film's atom first); contacts within 1.17 times their covalent radii and 0.7 Å of both atoms' shortest: Cl–Al 2.3 per nm² at 2.25 Å, Tl–Se 2.3 per nm² at 2.96 Å", "structure": {"cell_A": [[6.772, 0.0, 0.0], [-2.182, 6.411, 0.0], [0.0, 0.0, 56.0]], "symbols": "Se Cu Al Se Se Cu Al Se Se Cu Al Se Se Cu Al Se Se Cu Al Se Se Cu Al Se Se Cu Al Se Se Cu Al Se Se Cu Al Se Se Cu Al Se Se Cu Al Se Se Cu Al Se Tl Cl Tl Cl Tl Cl Tl Cl Tl Cl Tl Cl Tl Cl Tl Cl Tl Cl Tl Cl Tl Cl Tl Cl Tl Cl Tl Cl", "substrate_atoms": 48, "positions_from_the_learned_potential_A": [[3.43, 2.43, 7.44], [5.29, 3.4, 8.45], [3.07, 0.43, 8.48], [-1.09, 5.7, 7.84], [2.34, 5.48, 9.77], [2.54, 2.91, 9.58], [4.54, 6.4, 9.79], [0.11, 2.39, 9.84], [-1.07, 5.61, 11.77], [1.21, 6.39, 11.7], [-1.06, 3.22, 11.75], [3.46, 2.4, 11.78], [0.03, 2.41, 13.72], [6.77, 0.0, 13.73], [2.3, 3.21, 13.73], [2.32, 5.6, 13.74], [3.41, 2.4, 15.69], [5.68, 3.21, 15.7], [3.39, 0.0, 15.7], [-1.06, 5.62, 15.71], [2.33, 5.62, 17.67], [2.3, 3.21, 17.67], [6.77, 0.0, 17.67], [0.02, 2.4, 17.68], [-1.07, 5.6, 19.64], [3.39, 0.0, 19.65], [5.68, 3.21, 19.65], [3.42, 2.41, 19.65], [0.03, 2.41, 21.61], [6.77, 0.0, 21.62], [2.3, 3.21, 21.62], [2.32, 5.6, 21.62], [3.41, 2.4, 23.58], [5.68, 3.21, 23.59], [3.39, 0.0, 23.59], [-1.06, 5.62, 23.6], [2.34, 5.6, 25.53], [2.29, 3.18, 25.58], [-2.18, 6.41, 25.56], [0.01, 2.39, 25.57], [-1.0, 5.6, 27.48], [1.32, 6.39, 27.56], [5.65, 3.2, 27.53], [3.4, 2.4, 27.56], [-0.02, 2.4, 29.49], [6.4, 0.1, 28.97], [2.23, 3.28, 29.47], [2.19, 5.61, 29.62], [1.65, 6.02, 48.56], [2.73, 2.82, 48.53], [3.89, 4.43, 46.0], [0.5, 4.43, 46.05], [1.65, 6.03, 43.24], [2.74, 2.82, 43.24], [3.89, 4.42, 40.63], [0.5, 4.42, 40.63], [1.65, 6.03, 38.02], [2.74, 2.82, 38.02], [3.81, 4.35, 35.42], [0.52, 4.34, 35.32], [1.8, 5.98, 32.56], [2.97, 2.56, 31.44], [-0.64, 2.81, 48.56], [-1.75, 6.03, 48.53], [1.6, 1.23, 46.0], [4.98, 1.22, 46.05], [-0.65, 2.82, 43.24], [-1.74, 6.03, 43.24], [1.59, 1.22, 40.63], [4.98, 1.22, 40.63], [-0.65, 2.82, 38.02], [-1.74, 6.03, 38.02], [1.48, 1.02, 35.25], [4.94, 1.29, 35.28], [-0.72, 2.98, 32.59], [-1.74, 5.94, 32.66]], "relaxed_positions_A": [[3.43, 2.43, 7.44], [5.29, 3.4, 8.45], [3.07, 0.43, 8.48], [-1.09, 5.7, 7.84], [2.34, 5.48, 9.77], [2.54, 2.91, 9.58], [4.54, 6.4, 9.79], [0.11, 2.39, 9.84], [-1.07, 5.61, 11.77], [1.21, 6.39, 11.7], [-1.06, 3.22, 11.75], [3.46, 2.4, 11.78], [0.03, 2.41, 13.72], [6.77, 0.0, 13.73], [2.3, 3.21, 13.73], [2.32, 5.6, 13.74], [3.41, 2.4, 15.69], [5.68, 3.21, 15.7], [3.39, 0.0, 15.7], [-1.06, 5.62, 15.71], [2.33, 5.62, 17.67], [2.3, 3.21, 17.67], [6.77, 0.0, 17.67], [0.02, 2.4, 17.68], [-1.07, 5.6, 19.64], [3.39, 0.0, 19.65], [5.68, 3.21, 19.65], [3.42, 2.41, 19.65], [0.03, 2.41, 21.61], [6.77, 0.0, 21.62], [2.3, 3.21, 21.62], [2.32, 5.6, 21.62], [3.41, 2.4, 23.58], [5.68, 3.21, 23.59], [3.39, 0.0, 23.59], [-1.06, 5.62, 23.6], [2.33, 5.6, 25.55], [2.3, 3.18, 25.58], [-2.18, 6.41, 25.56], [0.01, 2.4, 25.57], [-1.02, 5.6, 27.5], [1.3, 6.38, 27.58], [5.66, 3.2, 27.54], [3.41, 2.39, 27.58], [-0.01, 2.38, 29.5], [6.38, 0.08, 29.01], [2.24, 3.26, 29.48], [2.16, 5.59, 29.66], [1.65, 6.03, 48.32], [2.72, 2.83, 48.29], [3.89, 4.44, 45.76], [0.49, 4.43, 45.81], [1.64, 6.03, 42.99], [2.73, 2.83, 42.99], [3.88, 4.43, 40.38], [0.49, 4.43, 40.38], [1.64, 6.03, 37.77], [2.73, 2.83, 37.77], [3.8, 4.37, 35.29], [0.53, 4.38, 35.23], [1.83, 6.01, 32.57], [2.98, 2.53, 31.48], [-0.65, 2.82, 48.32], [-1.75, 6.04, 48.29], [1.59, 1.24, 45.76], [4.97, 1.23, 45.81], [-0.65, 2.83, 42.99], [-1.74, 6.03, 42.99], [1.59, 1.23, 40.38], [4.97, 1.23, 40.38], [-0.65, 2.83, 37.77], [-1.74, 6.03, 37.77], [1.48, 1.02, 35.07], [4.96, 1.33, 35.2], [-0.75, 3.06, 32.49], [-1.81, 5.96, 32.62]], "largest_force_eV_per_A": 0.033}, "notes_on_the_results": {"warnings": ["The comparison with measurements had no search of the whole zone, and took every spin–orbit shift from r²SCAN, so it doesn't test how the edges of TlCl are found here."]}, "run_times": ["structure search with the learned potential PET-MAD and D3 (76 atoms): 139 s on 16 vCPUs (AMD EPYC).", "r²SCAN+rVV10 potentials and edges of a bulk crystal in our DFT code, 2 runs (2 to 8 atoms): 4 to 7 s each on 16 vCPUs (AMD EPYC).", "HSE06 band edges of a bulk crystal in our DFT code, 2 runs (2 to 8 atoms): 4 to 10 s each on 16 vCPUs (AMD EPYC).", "r²SCAN+rVV10 relaxation of a slab in our DFT code, 3 runs (28 to 76 atoms): 71 to 464 s each on 16 vCPUs (Intel Xeon).", "r²SCAN+rVV10 single point of a slab in our DFT code, 3 runs (28 to 76 atoms): 14 to 133 s each on 16 vCPUs (AMD EPYC, Intel Xeon).", "HSE06 band edges of CuAlSe₂, at listed points and over the zone, in our DFT code (8 atoms): 14 s on 16 vCPUs (AMD EPYC).", "HSE06 band edges of TlCl, at listed points and over the zone, in our DFT code (2 atoms): 6 s on 16 vCPUs (AMD EPYC).", "HSE06 band edges of TlCl over the zone, without and with spin–orbit coupling, each started from r²SCAN, in our DFT code (2 atoms): 19 s on 16 vCPUs (Intel Xeon)."]}